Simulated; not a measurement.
{"material": "Pmc2₁ AlInN₂(100) [wurtzite (11-20)] on C2/m As₂Te₃(001)", "family": "junctions of semiconductors and insulators", "design": {"substrate": "As2Te3", "film": "AlInN2", "fit": 1}, "method": "One abrupt interface between two stoichiometric slabs in vacuum, at 0 K, with the film strained to the substrate. Indices are on the axes of each space group's standard setting. Each crystal was relaxed beforehand in r²SCAN+rVV10 in VASP. The learned potential PET-MAD ranked its faces and endings, and with D3 chose the arrangement, and but for magnetic metals and some other magnets set the film's thinning and inner displacements and each slab's far face, which DFT holds as they are. r²SCAN+rVV10 in our DFT code (PAW, 480 eV, dipole correction) relaxed up to 6 Å on each side of the interface, and the same atoms of each slab alone, for up to three pairs of endings. The values are those of the pair with the highest work of separation less the cost of its two cuts, which is the potential's less what the bare slabs gain in DFT. Band edges are those of the unstrained bulk crystals in HSE06, plus any spin–orbit shift from r²SCAN in VASP, lined up by the atoms' potentials in each slab's middle, and followed to the interface along any field there.", "check_against_measurements": {"summary": "The valence offsets were compared with published measurements on 103 pairs, whatever face was measured, and the conduction offsets on 40, many of them derived from measured gaps. They were 0.91 and 0.93 eV off (root mean square). Half of the valence offsets were within 0.38 eV, but 19 missed by over 1 eV, and the worst by 3.9 eV. Sorted afterwards, those with a face that is said to be made neutral by a partly filled plane, or with a warning of a field, did no better than predicting no change, and those with a gap of over 6 eV were about 1.2 eV off. The work and the dipole are unchecked. About a fifth of the library was added after this comparison: most of its magnets, ordered alloys and semimetals, every crystal of over 24 atoms, and those with Pr, Nd or a noble gas.", "properties": {"valence offset": {"bar": "missed, with a mean error in a change of 0.92 eV, against a bar of 0.35 and 1.76 for predicting no change", "least_change_taken_as_resolved": "0.95 eV"}, "conduction offset": {"bar": "missed, with a mean error in a change of 0.70 eV, against a bar of 0.35 and 1.42 for predicting no change", "least_change_taken_as_resolved": "0.95 eV"}}}, "known_limit": "Our DFT code often warns that a k-mesh, which is shifted off Γ, lacks the crystal's symmetry. For 107 bulk crystals with that warning, the HSE06 gaps were within 0.1 eV of VASP's. Its effect on the slabs is untested.", "warnings": ["Spin–orbit coupling may close or invert As₂Te₃'s gap, which these edges don't allow for, so they may be out by a few tenths of an eV.", "Under this face, AlInN₂'s ordered cell has planes with unlike shares of In and Al, where a random alloy's are alike. So its bare levels and the values belong to this ordering and ending, and needn't be the alloy's.", "AlInN₂ is a small ordered cell, which stands for a crystal whose mixed atoms are usually disordered. Its gap and band edges may differ from a random one's by a few tenths of an eV.", "Nothing tests how far the two crystals would react in time, or whether this interface could be grown. Other faces, endings or oxygen contents can give very different values."], "caution": "Some of these results are doubtful; see the notes after them.", "substrate": {"formula": "As2Te3", "space_group": "C2/m", "lattice_lengths_A": [14.653, 4.022, 10.022], "face": "(001)", "cells_in_the_ending": 1, "outer_planes_before_relaxing": "As, Te at 1.0 Å, Te at 1.5 Å, As at 3.0 Å", "on_the_relaxed_bare_face": "each element's outermost atom lies at a depth of 0.0 Å for As and 0.8 Å for Te", "hse06_gap_eV": 0.67, "r2scan_rvv10_gap_without_spin_orbit_coupling_eV": 0.57, "spin_orbit_coupling_included": true, "bare_ionisation_energy_eV": 4.89, "bare_electron_affinity_eV": 4.22}, "film": {"formula": "AlInN2", "space_group": "Pmc2_1", "lattice_lengths_A": [3.288, 5.762, 5.368], "face": "(100)", "cells_in_the_ending": 1, "outer_planes_before_relaxing": "In₂N₂, Al₂N₂ at 1.6 Å", "on_the_relaxed_bare_face": "each element's outermost atom lies at a depth of 0.0 Å for N, 0.0 Å for In and 1.6 Å for Al", "note": "The lattice lengths are the unstrained crystal's, and the bare levels the strained film's.", "hse06_gap_eV": 2.51, "r2scan_rvv10_gap_without_spin_orbit_coupling_eV": 1.75, "spin_orbit_coupling_included": true, "bare_ionisation_energy_eV": 5.54, "bare_electron_affinity_eV": 3.02}, "fit": "3 cells of AlInN₂(100) on 3 of As₂Te₃(001), with [011] along [1-10], in 88.4 Å² and 234 atoms; the film is strained by −1.0% and −3.8% in the plane and +2.1% along its normal", "values": {"valence_offset_eV": -1.11, "conduction_offset_eV": 0.74, "work_of_separation_J_per_m2": 1.19, "shortest_distance_across_A": 1.84, "interface_dipole_eV": -0.46, "alignment": "straddling (type I), with the lower conduction edge in As₂Te₃ and the higher valence edge in As₂Te₃"}, "standard_errors": {}, "definitions": {"valence_offset_eV": "The film's valence edge less the substrate's.", "conduction_offset_eV": "The film's conduction edge less the substrate's.", "work_of_separation_J_per_m2": "The energy to part the interface into two relaxed slabs, with the film still strained.", "shortest_distance_across_A": "The shortest distance between an atom of the substrate and one of the film.", "interface_dipole_eV": "How far joining raises the film's levels against the substrate's, from where a common vacuum level puts them."}, "search": ["the learned potential PET-MAD, with D3's dispersion, relaxed 32 placings of 2 pairs of endings, and has a work of separation of 1.19 J/m² for this one", "As₂Te₃ ends, before relaxing and in one cell of its face, in As, Te at 1.0 Å, Te at 1.5 Å, As at 3.0 Å", "AlInN₂ ends, before relaxing and in one cell of its face, in In₂N₂, Al₂N₂ at 1.6 Å", "AlInN₂'s indices are on its ordered cell's axes, and its (100) is the (11-20) face of its parent wurtzite"], "other_endings": ["in the same DFT with AlInN₂ ending in Al₂N₂, In₂N₂ at 1.6 Å, which ranks 0.40 J/m² behind: valence offset −1.46 eV, conduction offset +0.39 eV, dipole +0.45 eV and work of separation 0.79 J/m², with a bare ionisation energy of 6.80 eV for AlInN₂ and N–As nearest across (its joined cell's furthest atom, of Te, moved 1.63 Å; less sure, for a rearranged joined cell)"], "bonding": "shortest distance across 1.84 Å (N–As, the film's atom first); contacts within 1.17 times their covalent radii and 0.7 Å of both atoms' shortest: N–As 3.4 per nm² at 1.84–1.87 Å, In–Te 5.7 per nm² at 2.80–3.26 Å", "structure": {"cell_A": [[2.011, 7.327, 0.0], [-12.065, 0.0, 0.0], [0.0, 0.0, 64.0]], "symbols": "As Te Te As Te Te As Te Te As As Te Te As Te Te As Te Te As As Te Te As Te Te As Te Te As As Te Te As Te Te As Te Te As As Te Te As Te Te As Te Te As As Te Te As Te Te As Te Te As As Te Te As Te Te As Te Te As As Te Te As Te Te As Te Te As As Te Te As Te Te As Te Te As Al Al N N In In N N Al Al N N In In N N Al Al N N In In N N Al Al N N In In N N Al Al N N In In N N Al Al N N In In N N Al Al N N In In N N Al Al N N In In N N Al Al N N In In N N Al Al N N In In N N Al Al N N In In N N Al Al N N In In N N Al Al N N In In N N Al Al N N In In N N Al Al N N In In N N Al Al N N In In N N Al Al N N In In N N Al Al N N In In N N", "substrate_atoms": 90, "positions_from_the_learned_potential_A": [[-6.02, 6.98, 7.4], [-8.04, 2.1, 8.24], [-8.03, 5.91, 8.83], [-6.04, 1.3, 10.21], [-6.03, 3.81, 11.31], [-8.04, 0.3, 11.96], [-8.04, 2.82, 13.06], [-8.04, 5.44, 14.52], [-6.03, 1.92, 14.99], [-6.03, 4.35, 16.02], [-8.04, 0.54, 17.27], [-8.04, 2.98, 18.3], [-8.04, 6.78, 18.77], [-6.03, 2.07, 20.23], [-6.03, 4.61, 21.31], [-8.04, 1.1, 21.96], [-8.04, 3.63, 23.05], [-8.04, 6.25, 24.51], [-6.03, 2.73, 24.98], [-6.03, 5.16, 26.01], [-8.04, 1.35, 27.26], [-8.04, 3.79, 28.29], [-6.03, 0.26, 28.76], [-6.03, 2.88, 30.22], [-6.01, 5.42, 31.31], [-8.05, 1.82, 31.92], [-8.34, 4.1, 33.24], [-7.5, 7.17, 35.18], [-5.49, 3.24, 35.56], [-7.26, 4.84, 36.64], [-2.0, 6.98, 7.4], [-4.02, 2.1, 8.24], [-4.01, 5.91, 8.83], [-2.01, 1.3, 10.21], [-2.01, 3.81, 11.31], [-4.02, 0.3, 11.96], [-4.02, 2.82, 13.06], [-4.02, 5.44, 14.52], [-2.01, 1.92, 14.99], [-2.01, 4.35, 16.02], [-4.02, 0.54, 17.27], [-4.02, 2.98, 18.3], [-4.02, 6.78, 18.77], [-2.01, 2.07, 20.23], [-2.01, 4.61, 21.31], [-4.02, 1.1, 21.96], [-4.02, 3.63, 23.05], [-4.02, 6.25, 24.51], [-2.01, 2.73, 24.98], [-2.01, 5.16, 26.01], [-4.02, 1.35, 27.26], [-4.02, 3.79, 28.29], [-2.01, 0.26, 28.76], [-2.01, 2.88, 30.22], [-1.96, 5.38, 31.47], [-4.1, 1.92, 31.92], [-4.03, 4.49, 32.86], [-4.69, 7.16, 34.95], [-1.98, 2.61, 34.79], [-3.15, 4.35, 36.48], [-10.04, 6.98, 7.4], [0.0, 2.1, 8.24], [0.01, 5.91, 8.83], [-10.06, 1.3, 10.21], [-10.05, 3.81, 11.31], [-0.0, 0.3, 11.96], [-0.0, 2.82, 13.06], [-0.0, 5.44, 14.52], [-10.05, 1.92, 14.99], [-10.05, 4.35, 16.02], [-0.0, 0.54, 17.27], [-0.0, 2.98, 18.3], [0.0, 6.78, 18.77], [-10.05, 2.07, 20.23], [-10.05, 4.61, 21.31], [-0.0, 1.1, 21.96], [-0.0, 3.63, 23.05], [-0.0, 6.25, 24.51], [-10.05, 2.73, 24.98], [-10.05, 5.16, 26.01], [-0.0, 1.35, 27.26], [-0.0, 3.79, 28.29], [-10.05, 0.26, 28.76], [-10.05, 2.88, 30.22], [-10.05, 5.3, 31.58], [0.0, 1.76, 31.86], [-0.09, 4.14, 33.5], [-0.61, 6.13, 35.55], [-10.08, 3.07, 35.01], [1.6, 7.21, 36.64], [-1.99, 6.83, 56.27], [1.02, 6.82, 56.28], [-3.59, 6.13, 56.6], [-0.48, 5.93, 56.59], [-2.11, 1.75, 54.94], [-0.69, 4.65, 54.93], [-3.96, 0.66, 54.81], [-2.68, 3.78, 54.82], [-2.03, 7.02, 53.15], [1.17, 6.68, 53.15], [-3.65, 6.09, 53.2], [-0.54, 5.91, 53.2], [-2.13, 1.7, 51.51], [-0.73, 4.67, 51.51], [-4.0, 0.63, 51.51], [-2.69, 3.76, 51.51], [-2.05, 7.03, 49.83], [1.18, 6.67, 49.83], [-3.65, 6.07, 49.83], [-0.54, 5.94, 49.83], [-2.13, 1.7, 48.15], [-0.73, 4.67, 48.15], [-4.0, 0.63, 48.15], [-2.69, 3.76, 48.15], [-2.05, 7.03, 46.47], [1.18, 6.67, 46.47], [-3.65, 6.07, 46.47], [-0.54, 5.94, 46.47], [-2.13, 1.7, 44.79], [-0.73, 4.67, 44.79], [-4.0, 0.63, 44.79], [-2.69, 3.76, 44.79], [-2.05, 7.03, 43.11], [1.18, 6.67, 43.11], [-3.65, 6.07, 43.11], [-0.54, 5.94, 43.11], [-2.13, 1.7, 41.42], [-0.73, 4.69, 41.41], [-4.0, 0.6, 41.45], [-2.7, 3.76, 41.42], [-2.02, 7.03, 39.77], [1.23, 6.7, 39.78], [-3.61, 6.02, 39.69], [-0.49, 5.94, 39.68], [-2.16, 1.47, 37.96], [-0.58, 4.65, 38.0], [-4.1, 0.67, 38.2], [-2.62, 3.64, 38.11], [-6.69, 4.39, 56.27], [-3.67, 4.38, 56.28], [-8.28, 3.69, 56.6], [-5.18, 3.49, 56.59], [-4.79, 6.64, 54.94], [-5.38, 2.21, 54.93], [-6.64, 5.54, 54.81], [-7.37, 1.34, 54.82], [-6.73, 4.58, 53.15], [-3.52, 4.24, 53.15], [-8.34, 3.65, 53.2], [-5.23, 3.46, 53.2], [-4.81, 6.59, 51.51], [-5.42, 2.23, 51.51], [-6.68, 5.51, 51.51], [-7.38, 1.32, 51.51], [-6.74, 4.59, 49.83], [-3.51, 4.22, 49.83], [-8.34, 3.63, 49.83], [-5.24, 3.49, 49.83], [-4.81, 6.59, 48.15], [-5.42, 2.23, 48.15], [-6.68, 5.51, 48.15], [-7.38, 1.32, 48.15], [-6.74, 4.59, 46.47], [-3.51, 4.22, 46.47], [-8.34, 3.63, 46.47], [-5.24, 3.49, 46.47], [-4.81, 6.59, 44.79], [-5.42, 2.23, 44.79], [-6.68, 5.51, 44.79], [-7.38, 1.32, 44.79], [-6.74, 4.59, 43.11], [-3.51, 4.22, 43.11], [-8.34, 3.63, 43.11], [-5.24, 3.49, 43.11], [-4.77, 6.6, 41.39], [-5.39, 2.22, 41.44], [-6.65, 5.55, 41.45], [-7.34, 1.32, 41.5], [-6.71, 4.63, 39.8], [-3.52, 4.18, 39.77], [-8.31, 3.69, 39.74], [-5.25, 3.49, 39.71], [-4.53, 6.66, 37.87], [-5.58, 2.13, 38.13], [-6.52, 5.61, 38.14], [-7.47, 1.18, 38.33], [-11.38, 1.95, 56.27], [-8.36, 1.94, 56.28], [-0.91, 1.25, 56.6], [-9.87, 1.04, 56.59], [-9.48, 4.2, 54.94], [-8.07, 7.09, 54.93], [0.73, 3.1, 54.81], [-10.05, 6.22, 54.82], [-11.42, 2.14, 53.15], [-8.22, 1.8, 53.15], [-0.97, 1.21, 53.2], [-9.92, 1.02, 53.2], [-9.5, 4.14, 51.51], [-8.1, 7.11, 51.51], [0.69, 3.07, 51.51], [-10.06, 6.21, 51.51], [-11.43, 2.15, 49.83], [-8.21, 1.78, 49.83], [-0.97, 1.19, 49.83], [-9.93, 1.05, 49.83], [-9.5, 4.14, 48.15], [-8.1, 7.11, 48.15], [0.69, 3.07, 48.15], [-10.06, 6.21, 48.15], [-11.43, 2.15, 46.47], [-8.21, 1.78, 46.47], [-0.97, 1.19, 46.47], [-9.93, 1.05, 46.47], [-9.5, 4.14, 44.79], [-8.1, 7.11, 44.79], [0.69, 3.07, 44.79], [-10.06, 6.21, 44.79], [-11.43, 2.15, 43.11], [-8.21, 1.78, 43.11], [-0.97, 1.19, 43.11], [-9.93, 1.05, 43.11], [-9.52, 4.15, 41.42], [-8.11, 7.09, 41.44], [0.68, 3.1, 41.48], [-10.08, 6.21, 41.44], [-11.44, 2.18, 39.8], [-8.18, 1.84, 39.9], [-0.97, 1.21, 39.74], [-9.91, 1.12, 39.84], [-9.49, 4.12, 38.0], [-9.58, 0.25, 37.99], [0.78, 3.12, 38.22], [-9.86, 6.29, 38.16]], "relaxed_positions_A": [[-6.02, 6.98, 7.4], [-8.04, 2.1, 8.24], [-8.03, 5.91, 8.83], [-6.04, 1.3, 10.21], [-6.03, 3.81, 11.31], [-8.04, 0.3, 11.96], [-8.04, 2.82, 13.06], [-8.04, 5.44, 14.52], [-6.03, 1.92, 14.99], [-6.03, 4.35, 16.02], [-8.04, 0.54, 17.27], [-8.04, 2.98, 18.3], [-8.04, 6.78, 18.77], [-6.03, 2.07, 20.23], [-6.03, 4.61, 21.31], [-8.04, 1.1, 21.96], [-8.04, 3.63, 23.05], [-8.04, 6.25, 24.51], [-6.03, 2.73, 24.98], [-6.03, 5.16, 26.01], [-8.04, 1.35, 27.26], [-8.04, 3.79, 28.29], [-6.03, 0.26, 28.76], [-6.03, 2.88, 30.22], [-6.02, 5.36, 31.34], [-8.05, 1.77, 31.88], [-8.3, 4.03, 33.23], [-7.59, 7.12, 35.18], [-5.5, 3.24, 35.52], [-7.25, 4.83, 36.67], [-2.0, 6.98, 7.4], [-4.02, 2.1, 8.24], [-4.01, 5.91, 8.83], [-2.01, 1.3, 10.21], [-2.01, 3.81, 11.31], [-4.02, 0.3, 11.96], [-4.02, 2.82, 13.06], [-4.02, 5.44, 14.52], [-2.01, 1.92, 14.99], [-2.01, 4.35, 16.02], [-4.02, 0.54, 17.27], [-4.02, 2.98, 18.3], [-4.02, 6.78, 18.77], [-2.01, 2.07, 20.23], [-2.01, 4.61, 21.31], [-4.02, 1.1, 21.96], [-4.02, 3.63, 23.05], [-4.02, 6.25, 24.51], [-2.01, 2.73, 24.98], [-2.01, 5.16, 26.01], [-4.02, 1.35, 27.26], [-4.02, 3.79, 28.29], [-2.01, 0.26, 28.76], [-2.01, 2.88, 30.22], [-1.93, 5.36, 31.43], [-4.07, 1.92, 31.91], [-4.01, 4.48, 32.84], [-4.74, 7.15, 34.94], [-2.02, 2.62, 34.79], [-3.14, 4.36, 36.5], [-10.04, 6.98, 7.4], [0.0, 2.1, 8.24], [0.01, 5.91, 8.83], [-10.06, 1.3, 10.21], [-10.05, 3.81, 11.31], [-0.0, 0.3, 11.96], [0.0, 2.82, 13.06], [0.0, 5.44, 14.52], [-10.05, 1.92, 14.99], [-10.05, 4.35, 16.02], [0.0, 0.54, 17.27], [0.0, 2.98, 18.3], [0.0, 6.78, 18.77], [-10.05, 2.07, 20.23], [-10.05, 4.61, 21.31], [0.0, 1.1, 21.96], [0.0, 3.63, 23.05], [0.0, 6.25, 24.51], [-10.05, 2.73, 24.98], [-10.05, 5.16, 26.01], [0.0, 1.35, 27.26], [0.0, 3.79, 28.29], [-10.05, 0.26, 28.76], [-10.05, 2.88, 30.22], [-10.02, 5.27, 31.61], [-0.01, 1.73, 31.84], [-0.06, 4.07, 33.48], [-0.55, 6.15, 35.53], [-10.07, 3.04, 35.0], [1.64, 7.25, 36.67], [-1.98, 6.84, 56.29], [1.03, 6.83, 56.29], [-3.58, 6.14, 56.62], [-0.47, 5.94, 56.61], [-2.1, 1.76, 54.95], [-0.68, 4.66, 54.95], [-3.95, 0.66, 54.83], [-2.66, 3.79, 54.84], [-2.02, 7.03, 53.17], [1.18, 6.69, 53.17], [-3.64, 6.1, 53.22], [-0.52, 5.91, 53.22], [-2.12, 1.71, 51.52], [-0.71, 4.68, 51.52], [-3.99, 0.64, 51.52], [-2.68, 3.77, 51.52], [-2.04, 7.04, 49.84], [1.19, 6.67, 49.84], [-3.63, 6.08, 49.84], [-0.53, 5.94, 49.84], [-2.12, 1.71, 48.16], [-0.71, 4.68, 48.16], [-3.99, 0.64, 48.16], [-2.68, 3.77, 48.16], [-2.04, 7.04, 46.48], [1.19, 6.67, 46.48], [-3.63, 6.08, 46.48], [-0.53, 5.94, 46.49], [-2.12, 1.71, 44.81], [-0.71, 4.68, 44.81], [-3.99, 0.64, 44.81], [-2.68, 3.77, 44.81], [-2.04, 7.04, 43.13], [1.19, 6.67, 43.13], [-3.63, 6.08, 43.13], [-0.53, 5.94, 43.13], [-2.12, 1.69, 41.43], [-0.72, 4.71, 41.41], [-3.99, 0.62, 41.47], [-2.69, 3.76, 41.44], [-2.01, 7.04, 39.77], [1.24, 6.71, 39.79], [-3.59, 6.02, 39.68], [-0.48, 5.95, 39.68], [-2.15, 1.49, 37.95], [-0.58, 4.67, 37.98], [-4.09, 0.7, 38.23], [-2.59, 3.65, 38.13], [-6.67, 4.4, 56.29], [-3.66, 4.39, 56.29], [-8.27, 3.7, 56.62], [-5.16, 3.49, 56.61], [-4.78, 6.65, 54.95], [-5.37, 2.22, 54.95], [-6.63, 5.55, 54.83], [-7.35, 1.35, 54.84], [-6.71, 4.59, 53.17], [-3.51, 4.25, 53.17], [-8.33, 3.66, 53.22], [-5.22, 3.47, 53.22], [-4.8, 6.59, 51.52], [-5.41, 2.24, 51.52], [-6.67, 5.52, 51.52], [-7.37, 1.33, 51.52], [-6.73, 4.6, 49.84], [-3.5, 4.23, 49.84], [-8.33, 3.63, 49.84], [-5.22, 3.5, 49.84], [-4.8, 6.59, 48.16], [-5.41, 2.24, 48.16], [-6.67, 5.52, 48.16], [-7.37, 1.33, 48.16], [-6.73, 4.6, 46.48], [-3.5, 4.23, 46.48], [-8.33, 3.63, 46.48], [-5.22, 3.5, 46.49], [-4.8, 6.59, 44.81], [-5.41, 2.24, 44.81], [-6.67, 5.52, 44.81], [-7.37, 1.33, 44.81], [-6.73, 4.6, 43.13], [-3.5, 4.23, 43.13], [-8.33, 3.63, 43.13], [-5.22, 3.5, 43.13], [-4.75, 6.6, 41.39], [-5.38, 2.24, 41.44], [-6.64, 5.55, 41.46], [-7.33, 1.33, 41.52], [-6.68, 4.63, 39.81], [-3.5, 4.19, 39.77], [-8.28, 3.7, 39.74], [-5.22, 3.49, 39.72], [-4.51, 6.65, 37.84], [-5.57, 2.16, 38.1], [-6.49, 5.61, 38.15], [-7.47, 1.17, 38.34], [-11.36, 1.95, 56.29], [-8.35, 1.95, 56.29], [-0.9, 1.26, 56.62], [-9.85, 1.05, 56.61], [-9.47, 4.2, 54.95], [-8.05, 7.1, 54.95], [0.74, 3.1, 54.83], [-10.04, 6.23, 54.84], [-11.4, 2.14, 53.17], [-8.2, 1.8, 53.17], [-0.96, 1.21, 53.22], [-9.91, 1.03, 53.22], [-9.49, 4.15, 51.52], [-8.09, 7.12, 51.52], [0.7, 3.08, 51.52], [-10.05, 6.21, 51.52], [-11.42, 2.15, 49.84], [-8.19, 1.79, 49.84], [-0.95, 1.19, 49.84], [-9.92, 1.06, 49.84], [-9.49, 4.15, 48.16], [-8.09, 7.12, 48.16], [0.7, 3.08, 48.16], [-10.05, 6.21, 48.16], [-11.42, 2.15, 46.48], [-8.19, 1.79, 46.48], [-0.95, 1.19, 46.48], [-9.92, 1.06, 46.49], [-9.49, 4.15, 44.81], [-8.09, 7.12, 44.81], [0.7, 3.08, 44.81], [-10.05, 6.21, 44.81], [-11.42, 2.15, 43.13], [-8.19, 1.79, 43.13], [-0.95, 1.19, 43.13], [-9.92, 1.06, 43.13], [-9.5, 4.15, 41.43], [-8.1, 7.11, 41.45], [0.68, 3.11, 41.5], [-10.06, 6.21, 41.46], [-11.44, 2.2, 39.82], [-8.17, 1.84, 39.91], [-0.96, 1.22, 39.74], [-9.91, 1.13, 39.86], [-9.47, 4.13, 38.01], [-9.58, 0.24, 38.01], [0.79, 3.15, 38.25], [-9.82, 6.31, 38.17]], "largest_force_eV_per_A": 0.018}, "notes_on_the_results": {"warnings": ["The joined cell has rearranged, moving an atom of As in As₂Te₃ by 2.0 Å, and another search could end elsewhere.", "The crystals have begun to react or mix, and the values include that. These atoms have lost at least half of their shortest bonds to their own crystal, and are bonded to the other: 1 Te of As₂Te₃ (from As to In)."]}, "run_times": ["structure search with the learned potential PET-MAD and D3 (234 atoms): 633 s on 16 vCPUs (AMD EPYC).", "r²SCAN+rVV10 potentials and edges of a bulk crystal in our DFT code, 2 runs (8 to 10 atoms): 5 to 6 s each on 16 vCPUs (AMD EPYC).", "HSE06 band edges of a bulk crystal in our DFT code, 2 runs (8 to 10 atoms): 9 to 19 s each on 16 vCPUs (AMD EPYC).", "r²SCAN+rVV10 relaxation of a slab in our DFT code, 5 runs (90 to 234 atoms): 142 to 3,281 s each on 16 vCPUs (Intel Xeon).", "r²SCAN+rVV10 single point of a slab in our DFT code, 5 runs (90 to 234 atoms): 82 to 871 s each on 16 vCPUs (Intel Xeon)."]}